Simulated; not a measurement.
{"material": "R-3c Ga₂O₃(01-12) on P2/c InNbO₄(010)", "family": "junctions of semiconductors and insulators", "design": {"substrate": "InNbO4", "film": "Ga2O3 R-3c", "fit": 1}, "method": "One abrupt interface between two stoichiometric slabs in vacuum, at 0 K, with the film strained to the substrate. Indices are on the axes of each space group's standard setting. Each crystal was relaxed beforehand in r²SCAN+rVV10 in VASP. The learned potential PET-MAD ranked its faces and endings, and with D3 chose the arrangement, and but for magnetic metals and some other magnets set the film's thinning and inner displacements and each slab's far face, which DFT holds as they are. r²SCAN+rVV10 in our DFT code (PAW, 480 eV, dipole correction) relaxed up to 6 Å on each side of the interface, and the same atoms of each slab alone, for up to three pairs of endings. The values are those of the pair with the highest work of separation less the cost of its two cuts, which is the potential's less what the bare slabs gain in DFT. Band edges are those of the unstrained bulk crystals in HSE06, plus any spin–orbit shift from r²SCAN in VASP, lined up by the atoms' potentials in each slab's middle, and followed to the interface along any field there.", "check_against_measurements": {"summary": "The valence offsets were compared with published measurements on 103 pairs, whatever face was measured, and the conduction offsets on 40, many of them derived from measured gaps. They were 0.91 and 0.93 eV off (root mean square). Half of the valence offsets were within 0.38 eV, but 19 missed by over 1 eV, and the worst by 3.9 eV. Sorted afterwards, those with a face that is said to be made neutral by a partly filled plane, or with a warning of a field, did no better than predicting no change, and those with a gap of over 6 eV were about 1.2 eV off. The work and the dipole are unchecked. About a fifth of the library was added after this comparison: most of its magnets, ordered alloys and semimetals, every crystal of over 24 atoms, and those with Pr, Nd or a noble gas.", "properties": {"valence offset": {"bar": "missed, with a mean error in a change of 0.92 eV, against a bar of 0.35 and 1.76 for predicting no change", "least_change_taken_as_resolved": "0.95 eV"}, "conduction offset": {"bar": "missed, with a mean error in a change of 0.70 eV, against a bar of 0.35 and 1.42 for predicting no change", "least_change_taken_as_resolved": "0.95 eV"}}}, "known_limit": "Our DFT code often warns that a k-mesh, which is shifted off Γ, lacks the crystal's symmetry. For 107 bulk crystals with that warning, the HSE06 gaps were within 0.1 eV of VASP's. Its effect on the slabs is untested.", "warnings": ["Nothing tests how far the two crystals would react in time, or whether this interface could be grown. Other faces, endings or oxygen contents can give very different values."], "substrate": {"formula": "InNbO4", "space_group": "P2/c", "lattice_lengths_A": [4.849, 5.783, 5.146], "face": "(010)", "cells_in_the_ending": 1, "outer_planes_before_relaxing": "O₂, In at 0.4 Å, Nb at 1.2 Å, O₂ at 1.6 Å", "on_the_relaxed_bare_face": "each element's outermost atom lies at a depth of 0.0 Å for O, 0.6 Å for In and 1.1 Å for Nb", "hse06_gap_eV": 4.87, "r2scan_rvv10_gap_without_spin_orbit_coupling_eV": 3.82, "spin_orbit_coupling_included": true, "bare_ionisation_energy_eV": 8.01, "bare_electron_affinity_eV": 3.14}, "film": {"formula": "Ga2O3", "space_group": "R-3c", "lattice_lengths_A": [4.985, 4.985, 13.421], "face": "(01-12)", "cells_in_the_ending": 1, "outer_planes_before_relaxing": "O₂, Ga₂ at 0.3 Å, O₂ at 1.1 Å, Ga₂ at 1.9 Å", "on_the_relaxed_bare_face": "each element's outermost atom lies at a depth of 0.0 Å for O and 0.4 Å for Ga", "note": "The lattice lengths are the unstrained crystal's, and the bare levels the strained film's.", "hse06_gap_eV": 4.63, "r2scan_rvv10_gap_without_spin_orbit_coupling_eV": 3.53, "spin_orbit_coupling_included": true, "bare_ionisation_energy_eV": 8.1, "bare_electron_affinity_eV": 3.47}, "fit": "1 cell of Ga₂O₃(01-12) on 1 of InNbO₄(010), with [2-1-10] along [100], in 25.0 Å² and 98 atoms; the film is strained by −2.1% and −3.9% in the plane and +3.7% along its normal", "values": {"valence_offset_eV": 0.65, "conduction_offset_eV": 0.42, "work_of_separation_J_per_m2": 2.0, "shortest_distance_across_A": 1.98, "interface_dipole_eV": 0.75, "alignment": "staggered (type II), with the lower conduction edge in InNbO₄ and the higher valence edge in Ga₂O₃"}, "standard_errors": {}, "definitions": {"valence_offset_eV": "The film's valence edge less the substrate's.", "conduction_offset_eV": "The film's conduction edge less the substrate's.", "work_of_separation_J_per_m2": "The energy to part the interface into two relaxed slabs, with the film still strained.", "shortest_distance_across_A": "The shortest distance between an atom of the substrate and one of the film.", "interface_dipole_eV": "How far joining raises the film's levels against the substrate's, from where a common vacuum level puts them."}, "search": ["the learned potential PET-MAD, with D3's dispersion, relaxed 32 placings, and has a work of separation of 1.97 J/m² for this one", "InNbO₄ ends, before relaxing and in one cell of its face, in O₂, In at 0.4 Å, Nb at 1.2 Å, O₂ at 1.6 Å", "Ga₂O₃ ends, before relaxing and in one cell of its face, in O₂, Ga₂ at 0.3 Å, O₂ at 1.1 Å, Ga₂ at 1.9 Å"], "other_endings": [], "bonding": "shortest distance across 1.98 Å (Ga–O, the film's atom first); contacts within 1.17 times their covalent radii and 0.7 Å of both atoms' shortest: Ga–O 8.0 per nm² at 1.98–2.03 Å, O–In 4.0 per nm² at 2.11 Å", "structure": {"cell_A": [[4.849, 0.0, 0.0], [0.092, 5.145, 0.0], [0.0, 0.0, 53.76]], "symbols": "O O In Nb O O O O Nb In O O O O In Nb O O O O Nb In O O O O In Nb O O O O Nb In O O O O In Nb O O O O Nb In O O O O Ga Ga O O Ga Ga O O O O Ga Ga O O Ga Ga O O O O Ga Ga O O Ga Ga O O O O Ga Ga O O Ga Ga O O O O Ga Ga O O Ga Ga O O", "substrate_atoms": 48, "positions_from_the_learned_potential_A": [[1.3, 2.28, 6.52], [3.59, 0.3, 6.52], [4.91, 3.87, 7.1], [2.44, 1.29, 7.61], [1.45, 4.9, 8.18], [3.53, 2.83, 8.18], [3.49, 0.29, 9.32], [1.41, 2.29, 9.32], [2.49, 3.86, 9.8], [0.02, 1.29, 10.55], [3.74, 3.07, 10.96], [1.25, 4.65, 10.96], [1.2, 2.07, 12.3], [3.69, 0.51, 12.3], [4.92, 3.86, 12.67], [2.45, 1.29, 13.48], [1.47, 4.83, 13.92], [3.52, 2.89, 13.92], [3.48, 0.31, 15.1], [1.42, 2.26, 15.1], [2.49, 3.86, 15.54], [4.87, 1.29, 16.35], [3.74, 3.08, 16.72], [1.25, 4.64, 16.72], [1.2, 2.07, 18.08], [3.69, 0.51, 18.08], [4.92, 3.86, 18.45], [2.45, 1.29, 19.26], [1.47, 4.83, 19.71], [3.52, 2.89, 19.71], [3.48, 0.31, 20.88], [1.42, 2.26, 20.88], [2.49, 3.86, 21.33], [4.87, 1.29, 22.13], [3.74, 3.08, 22.5], [1.25, 4.64, 22.5], [1.21, 2.07, 23.84], [3.68, 0.5, 23.84], [0.07, 3.86, 24.23], [2.45, 1.28, 25.02], [1.46, 4.85, 25.48], [3.54, 2.87, 25.48], [3.57, 0.25, 26.58], [1.33, 2.33, 26.59], [2.52, 3.87, 27.08], [0.04, 1.32, 27.85], [3.38, 2.78, 28.32], [1.58, 4.93, 28.3], [4.17, 0.49, 47.22], [0.41, 3.06, 47.24], [0.9, 1.32, 46.8], [3.69, 3.9, 46.79], [2.59, 2.49, 46.15], [2.07, 5.05, 46.16], [3.45, 1.03, 45.31], [1.16, 3.6, 45.31], [0.33, 1.77, 44.92], [4.3, 4.34, 44.91], [1.85, 3.46, 43.51], [2.75, 0.89, 43.51], [3.55, 4.21, 43.16], [1.06, 1.64, 43.16], [0.1, 0.21, 42.34], [4.48, 2.78, 42.34], [1.12, 3.93, 41.51], [3.52, 1.36, 41.51], [2.83, 4.67, 41.19], [1.82, 2.1, 41.18], [4.23, 1.21, 39.73], [0.39, 3.78, 39.73], [1.09, 1.95, 39.4], [3.54, 4.52, 39.4], [2.58, 3.1, 38.58], [2.01, 0.52, 38.57], [3.5, 1.67, 37.75], [1.14, 4.24, 37.75], [0.36, 2.41, 37.42], [4.3, 4.99, 37.42], [1.86, 4.09, 35.96], [2.77, 1.52, 35.96], [3.56, 4.84, 35.64], [1.07, 2.26, 35.63], [0.12, 0.84, 34.83], [4.49, 3.41, 34.82], [1.13, 4.55, 33.98], [3.53, 1.99, 33.99], [2.75, 0.16, 33.69], [1.84, 2.73, 33.64], [4.26, 1.83, 32.24], [0.42, 4.44, 32.21], [1.13, 2.56, 31.83], [3.46, 0.03, 31.92], [2.66, 3.76, 31.04], [2.1, 1.14, 31.0], [3.61, 2.33, 30.28], [1.14, 4.8, 30.23], [0.49, 3.02, 30.02], [4.31, 0.6, 29.75]], "relaxed_positions_A": [[1.3, 2.28, 6.52], [3.59, 0.3, 6.52], [4.91, 3.87, 7.1], [2.44, 1.29, 7.61], [1.45, 4.9, 8.18], [3.53, 2.83, 8.18], [3.49, 0.29, 9.32], [1.41, 2.29, 9.32], [2.49, 3.86, 9.8], [0.02, 1.29, 10.55], [3.74, 3.07, 10.96], [1.25, 4.65, 10.96], [1.2, 2.07, 12.3], [3.69, 0.51, 12.3], [4.92, 3.86, 12.67], [2.45, 1.29, 13.48], [1.47, 4.83, 13.92], [3.52, 2.89, 13.92], [3.48, 0.31, 15.1], [1.42, 2.26, 15.1], [2.49, 3.86, 15.54], [4.87, 1.29, 16.35], [3.74, 3.08, 16.72], [1.25, 4.64, 16.72], [1.2, 2.07, 18.08], [3.69, 0.51, 18.08], [4.92, 3.86, 18.45], [2.45, 1.29, 19.26], [1.47, 4.83, 19.71], [3.52, 2.89, 19.71], [3.48, 0.31, 20.88], [1.42, 2.26, 20.88], [2.49, 3.86, 21.33], [4.87, 1.29, 22.13], [3.74, 3.08, 22.5], [1.25, 4.64, 22.5], [1.22, 2.07, 23.84], [3.68, 0.5, 23.84], [0.07, 3.86, 24.24], [2.45, 1.29, 25.02], [1.46, 4.86, 25.49], [3.54, 2.87, 25.49], [3.58, 0.25, 26.58], [1.32, 2.34, 26.59], [2.51, 3.87, 27.09], [0.04, 1.32, 27.87], [3.37, 2.79, 28.33], [1.59, 4.93, 28.32], [4.16, 0.49, 47.22], [0.41, 3.05, 47.24], [0.9, 1.32, 46.8], [3.69, 3.9, 46.79], [2.59, 2.48, 46.14], [2.06, 5.05, 46.16], [3.45, 1.02, 45.31], [1.16, 3.59, 45.31], [0.33, 1.76, 44.91], [4.29, 4.33, 44.91], [1.84, 3.45, 43.5], [2.75, 0.88, 43.51], [3.55, 4.21, 43.15], [1.06, 1.64, 43.15], [0.1, 0.21, 42.34], [4.47, 2.78, 42.33], [1.11, 3.93, 41.51], [3.51, 1.35, 41.51], [2.82, 4.67, 41.18], [1.81, 2.1, 41.18], [4.22, 1.2, 39.72], [0.38, 3.78, 39.72], [1.08, 1.95, 39.4], [3.53, 4.52, 39.4], [2.57, 3.09, 38.57], [2.01, 0.52, 38.57], [3.5, 1.67, 37.74], [1.14, 4.24, 37.74], [0.36, 2.41, 37.42], [4.29, 4.98, 37.42], [1.85, 4.09, 35.96], [2.77, 1.52, 35.96], [3.56, 4.83, 35.63], [1.07, 2.26, 35.63], [0.11, 0.83, 34.82], [4.49, 3.41, 34.81], [1.12, 4.54, 33.98], [3.52, 1.98, 34.0], [2.74, 0.15, 33.68], [1.83, 2.73, 33.63], [4.25, 1.82, 32.24], [0.41, 4.43, 32.21], [1.12, 2.55, 31.84], [3.45, 0.02, 31.92], [2.65, 3.75, 31.05], [2.09, 1.13, 31.0], [3.6, 2.32, 30.3], [1.13, 4.79, 30.24], [0.48, 3.01, 30.02], [4.3, 0.58, 29.76]], "largest_force_eV_per_A": 0.027}, "run_times": ["structure search with the learned potential PET-MAD and D3 (98 atoms): 253 s on 16 vCPUs (AMD EPYC).", "r²SCAN+rVV10 potentials and edges of a bulk crystal in our DFT code, 2 runs (10 to 12 atoms): 5 to 7 s each on 16 vCPUs (AMD EPYC).", "HSE06 band edges of a bulk crystal in our DFT code, 2 runs (10 to 12 atoms): 7 to 10 s each on 16 vCPUs (AMD EPYC).", "r²SCAN+rVV10 relaxation of a slab in our DFT code, 3 runs (48 to 98 atoms): 39 to 232 s each on 16 vCPUs (AMD EPYC, Intel Xeon).", "r²SCAN+rVV10 single point of a slab in our DFT code, 3 runs (48 to 98 atoms): 20 to 68 s each on 16 vCPUs (AMD EPYC)."]}